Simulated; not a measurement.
{"formula": "Mg2UO2(PO4)2", "space_group": "C2/m", "property": "Bader charges", "method": {"name": "r²SCAN, with Bader's analysis of the density", "program": "our DFT code", "known_error": "In our tests on over 100 crystals, our DFT code's and VASP's mean charges of an element differed by 0.01 e in the median, and by about 0.3 e at most, in perchlorates, where our DFT code's match a calculation with all the electrons."}, "notes": ["Sites are numbered by element in the order of the structure's list, and are given only where an element's atoms differ by 0.05 e or more.", "A Bader charge is not an oxidation state: in a salt it's usually smaller, and in an alloy it also counts how the atoms share the space.", "Our own script averages the atoms' charges, and gives any maximum of the density on a bond between two like atoms of a non-metal or metalloid to those atoms.", "The values leave out spin–orbit coupling.", "The remaining notes are on the crystal's structure and ground state.", "Where empty 5f levels set the gap, that in r²SCAN can be far narrower than a hybrid functional's, and we haven't tested it against measurement.", "With spin–orbit coupling a gap in r²SCAN is usually too narrow, so it needn't be nearer the real one than the gap without."], "structure": {"cell": {"a": 13.895, "b": 5.666, "c": 5.153, "beta": 110.18}, "sites": [["Mg", "4e", 0.25, 0.25, 0], ["U", "2a", 0, 0, 0], ["P", "4i", 0.3666, 0, 0.6125], ["O", "4i", 0.1237, 0, 0.9267], ["O", "4i", 0.2901, 0, 0.7679], ["O", "4i", 0.3123, 0, 0.2996], ["O", "8j", 0.0648, 0.2792, 0.3047]], "relaxed_in": "r²SCAN", "starting_structure": "a guess, made by putting other elements into another crystal's structure, and relaxing or resizing it with learned potentials"}, "values": {"mean_charges_e": {"Mg": 1.78, "U": 3.15, "P": 3.9, "O": -1.45}, "charges_of_unlike_sites_e": {"O1": -1.11, "O2": -1.63, "O3": -1.62, "O4": -1.45}, "mean_basin_volumes_Å3": {"Mg": 4.8, "U": 14.6, "P": 2.8, "O": 16.1}}, "ground_state": {"method": "r²SCAN", "program": "our DFT code", "energy_above_hull_meV_per_atom": 0, "magnetic_order": "none"}, "run_times": {"this_property": ["Our DFT code, r²SCAN single point with Bader charges (15 atoms, 200 k-points): 33 s on 4 vCPUs (Intel Xeon)."]}}